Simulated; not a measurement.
{"formula": "TlYSiS4", "space_group": "P2_12_12_1", "property": "orbital make-up of the electronic states", "method": {"name": "r²SCAN+rVV10, with Löwdin's projections of the states", "program": "our DFT code", "known_error": "In our tests on 61 crystals, our DFT code and VASP agreed within 0.05 eV on a centre and 1 point on a share nine times in ten, but another choice of orbitals often changes a share by 10 to 60% of itself, and typically moves a centre by 0.1 eV, or by 0.3 for an early metal's d and 0.7 for a metal's p."}, "notes": ["Our DFT code projects the states on free atoms' orbitals, made orthogonal by Löwdin's method, and our own script averages over energy, so counts and shares are approximate.", "A shell's centre is the mean energy of the middle 80% of its filled states, over all its element's atoms, and its marks are the means around their 10% and 90% points. Its count includes its share of the bonds, so a formally empty shell has one too.", "Energies are from the valence-band top, and states are counted down to −17 eV. A shell may have gaps between its marks, so its centre is a mean and needn't be a level. Weight in a distant band can pull a mark far out, and the centre too.", "The shares of the highest filled and the lowest empty state are means over any states that are degenerate with them. Those within 0.3 eV can differ, since a flatter band nearby can outweigh that state.", "The rest of the states lies in shells that aren't named, such as most elements' outer s, or in no orbital, as between the atoms. Most metals' empty p shells aren't projected on, so their neighbours' counts and shares take in part of that weight.", "The d shell of Y is wide enough to take in part of the neighbours' states, so its weight in the filled states can be too high.", "These states are calculated without spin–orbit coupling, which would split Tl 6p.", "The remaining notes are on the crystal's structure and ground state.", "The gap in r²SCAN+rVV10 is typically 20 to 30% too narrow, by our tests.", "With spin–orbit coupling a gap in r²SCAN+rVV10 is usually too narrow, so it needn't be nearer the real one than the gap without."], "values": {"filled_shells": {"Tl 6s": {"electrons_per_atom": 1.9, "centre_eV": -3.62, "lower_mark_eV": -5.2, "upper_mark_eV": -0.8}, "Tl 6p": {"electrons_per_atom": 0.8, "centre_eV": null, "lower_mark_eV": null, "upper_mark_eV": -0.8}, "Y 4d": {"electrons_per_atom": 1.7, "centre_eV": null, "lower_mark_eV": null, "upper_mark_eV": -0.7}, "Si 3p": {"electrons_per_atom": 2.2, "centre_eV": null, "lower_mark_eV": null, "upper_mark_eV": -2.6}, "S 3p": {"electrons_per_atom": 4.7, "centre_eV": -1.93, "lower_mark_eV": -4.7, "upper_mark_eV": -0.4}}, "shares_within_0.3_eV_of_the_valence_band_top_percent": {"S 3p": 87, "Tl 6s": 6, "Y 4d": 3, "Tl 6p": 1, "the rest": 2}, "shares_within_0.3_eV_of_the_conduction_band_bottom_percent": {"Y 4d": 41, "Tl 6p": 24, "S 3p": 9, "Si 3p": 3, "the rest": 22}, "shares_of_the_highest_filled_state_percent": {"S 3p": 79, "Tl 6s": 17, "Y 4d": 1, "Si 3p": 1, "the rest": 2}, "shares_of_the_lowest_empty_state_percent": {"Tl 6p": 49, "Y 4d": 16, "S 3p": 6, "Si 3p": 4, "the rest": 25}}, "structure": {"cell": {"a": 6.33, "b": 6.549, "c": 16.398}, "sites": [["Tl", "4a", 0.0364, -0.0023, 0.0344], ["Y", "4a", 0.2095, 0.9812, 0.7751], ["Si", "4a", 0.2103, 0.4828, 0.1609], ["S", "4a", 0.053, 0.982, 0.4167], ["S", "4a", 0.0673, 0.7531, 0.6388], ["S", "4a", 0.1042, 0.2491, 0.6476], ["S", "4a", 0.11, 0.4314, 0.2832]], "relaxed_in": "r²SCAN+rVV10", "starting_structure": "a guess, made by putting other elements into another crystal's structure, and relaxing or resizing it with learned potentials"}, "ground_state": {"method": "r²SCAN+rVV10", "program": "our DFT code", "energy_above_hull_meV_per_atom": 0, "magnetic_order": "none"}, "notes_on_the_results": {"notes": ["Part of Tl 6p lies far down, among the s bands, which pull its lower mark down to −12.6 eV, and can pull its centre too, which comes out at −4.02 eV, so neither is given as a value.", "Part of Y 4d lies far down, among the s bands, which pull its lower mark down to −11.7 eV, and can pull its centre too, which comes out at −3.16 eV, so neither is given as a value.", "Part of Si 3p lies far down, among the s bands, which pull its lower mark down to −12.1 eV, and can pull its centre too, which comes out at −6.57 eV, so neither is given as a value."]}, "run_times": {"this_property": ["Our DFT code, r²SCAN+rVV10 single point with density of states (28 atoms, 48 k-points, 324-point k-mesh for the density of states): 3.2 min on 16 vCPUs (Intel Xeon)."]}}